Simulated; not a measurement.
{"formula": "NaBa3SbS6", "space_group": "R-3c", "property": "Bader charges", "method": {"name": "r²SCAN+rVV10, with Bader's analysis of the density", "program": "our DFT code", "known_error": "In our tests on over 100 crystals, our DFT code's and VASP's mean charges of an element differed by 0.01 e in the median, and by about 0.3 e at most, in perchlorates, where our DFT code's match a calculation with all the electrons."}, "notes": ["A Bader charge is not an oxidation state: in a salt it's usually smaller, and in an alloy it also counts how the atoms share the space.", "Our own script averages the atoms' charges, and gives any maximum of the density on a bond between two like atoms of a non-metal or metalloid to those atoms.", "The values leave out spin–orbit coupling.", "The remaining notes are on the crystal's structure and ground state.", "Without spin–orbit coupling, a narrow gap in r²SCAN+rVV10 of a compound of Sb, Te, Hg or Tl can be too wide as well as too narrow."], "values": {"mean_charges_e": {"Na": 0.86, "Ba": 1.5, "Sb": 1.73, "S": -1.18}, "mean_basin_volumes_Å3": {"Na": 9.6, "Ba": 26.5, "Sb": 14.7, "S": 31.6}}, "structure": {"cell": {"a": 11.959, "c": 14.221}, "sites": [["Na", "6a", 0, 0, 0.25], ["Ba", "18e", 0.3744, 0, 0.25], ["Sb", "6b", 0, 0, 0], ["S", "36f", 0.0279, 0.1831, 0.3952]], "relaxed_in": "r²SCAN+rVV10", "starting_structure": "a guess, made by putting other elements into another crystal's structure, and relaxing or resizing it with learned potentials"}, "ground_state": {"method": "r²SCAN+rVV10", "program": "our DFT code", "energy_above_hull_meV_per_atom": 0, "magnetic_order": "none"}, "run_times": {"this_property": ["Our DFT code, r²SCAN+rVV10 single point with Bader charges (22 atoms, 80 k-points): 20 s on 16 vCPUs (Intel Xeon)."]}}